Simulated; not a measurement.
{"reaction": "MoO2F2 + CO → MoOF2 + CO2", "what": "Abstraction in the gas: CO takes O from Mo.", "about": "One reaction of two uncharged molecules in the gas. The first is a precursor for atomic layer or chemical vapour deposition, a fragment of one or the product of its earlier exchanges, and the other a co-reactant, etchant, by-product or radical that it may meet. Such reactions run where doses overlap, and are only analogues of those on a surface. The reaction was listed by rule, so the same pair may react faster in another way, and its molecules may never have been made. Each is taken as a monomer, though some, such as BH3 and many of Al's, dimerise. Formulas show which atoms are joined, and no multiple bonds.", "method": {"program": "PySCF 2.15.1, in Gaussian basis sets with density fitting. Elements beyond Kr have scalar-relativistic core potentials, and lighter ones no relativity.", "search": "The learned potential OrbMol-v2 searched each molecule's shapes, conformers and spins. It sought the path from random guesses with the bonds half made, and by drawing the free molecules together, and followed each saddle down on both sides. Isomers of one complex are taken to interconvert freely.", "structures": "The lowest few forms of each molecule and the lowest path's saddles were relaxed in ωB97X-D3(BJ), in def2-TZVP with def2-SVP on C and H. So were that path's intermediates, and the reactants' complex and the deepest one where the potential binds them by over 34 kJ/mol, in one whole spin. That functional also gave the harmonic vibrations (by finite differences), the dipoles, the Mayer bond orders and the Hirshfeld charges, whose free atoms are spherical, spin-restricted Hartree–Fock ones.", "energies": "Single points on those structures in def2-TZVPD, with no counterpoise correction. ωB97M-V is the main method, and each molecule has the spin that is lowest in it. Open shells are unrestricted, and so is a singlet saddle, pair's complex or molecule with a partly filled d shell, where ωB97X-D3(BJ) finds that lower. Those states were tested for stability only in that functional, from which the others start. The d⁰ molecules of Cr, Ru and Os were tested too, unless a doubt says otherwise, but are taken as open shells only where all four functionals prefer that by 8 kJ/mol or more, since exact exchange favours it. Other singlet molecules are restricted and untested. r²SCAN has no exact exchange, and usually puts barriers too low. Spin–orbit coupling is left out, but for the levels of free O, OH and halogen atoms, which are from separate first-order PBE0 runs in our DFT code.", "CCSD(T)": "On restricted Hartree–Fock orbitals with a frozen core, in def2-TZVPP, plus MP2's change on going to def2-QZVPP. It isn't extrapolated to a complete basis. Transition metals' outer s and p shells, and the d shells of Ga to Br and In to I, are correlated in these valence bases with no counterpoise correction, which overbinds their saddles and complexes (by up to 26 kJ/mol, or 39%, in a few tests in MP2).", "thermal_terms": "Ideal gases at 1 bar, of rigid rotors with unscaled harmonic vibrations, each in one conformer. The entropy of modes under about 100 cm⁻¹ is damped by Grimme's formula. All the methods share these terms.", "rates": "Transition-state theory from the free reactants over each saddle, with Eckart's tunnelling. That is in series with their meeting, as hard spheres 5 Å across, and with the products' parting, by detailed balance with such a meeting (or for a single product, with its falling apart at kT/h). They're forward rates, in the limit of high pressure, with any complex in a steady state. An error of 10 kJ/mol changes one eightfold at 300 °C. The shared entropies' error can be tenfold too, and isn't in the spread."}, "known_errors": ["Against measurements on small molecules, ωB97M-V missed three of our five marks. Its reaction enthalpies are off by 7 kJ/mol on average (8%) in 27 cases with no transition metal, which passed, and by 20 (24%) in 14 with one, which missed. Its 16 rates of abstraction are off threefold on average, which passed. Its 12 other rates are off twentyfold, and their changes between like cases by 106%, which missed. The worst are its only two of transition metals: Ti(NMe2)4 with NH3 is ten million times too slow, for no known reason, and Fe(CO)4 with H2, which changes spin, 20,000 times too fast. Its 20 activation energies are off by 7 kJ/mol (42%), which missed. In that order CCSD(T), which lacks that Ti case, is off by 6%, 16%, elevenfold, eightfold and 21%. Four more cases have no calculated rate. Nearly all the rates are of silanes and germanes, and none is of Mo, W, Ru, Rh or Ir, nor of an exchange between centres, a silylation, an addition to an oxo or a transfer of O.", "In 47 random cases with a rate, most of them small, a separate search from other random starts gave one over ten times higher in 1 (2%), by 300,000 times, and over ten times lower in 2.", "DFT refines only the potential's lowest saddle for a stage, unless that fails. "], "molecules": {"MoO2F2": {"spin": "singlet", "reacting_bonds": ["Mo–O 1.66 Å, order 1.96"], "charges_e": ["Mo +1.10"], "dipole_D": 0.82, "symmetry_number": 2}, "CO": {"spin": "singlet", "dipole_D": 0.09, "symmetry_number": 1}, "MoOF2": {"spin": "triplet", "other_spins_over_it_kJ_mol": {"singlet, as one determinant that mixes spins (⟨S²⟩ is 0.83 in ωB97M-V), so the pure spin's gap can be twice this": {"ωB97M-V": 25.1, "PW6B95-D3(BJ)": 25.1, "PBE0-D3(BJ)": 28.3, "r²SCAN-D4": 23.2}}, "charges_e": ["Mo +0.90"], "dipole_D": 0.19, "symmetry_number": 2}, "CO2": {"spin": "singlet", "reacting_bonds": ["C–O 1.16 Å, order 2.11"], "charges_e": ["C +0.35"], "dipole_D": 0.0, "symmetry_number": 2}}, "reaction_enthalpy_at_298_K_kJ_mol": {"ωB97M-V": 58.4, "PW6B95-D3(BJ)": 54.1, "PBE0-D3(BJ)": 42.2, "r²SCAN-D4": 82.0, "CCSD(T)": 97.6, "range": "55.4 kJ/mol, 83% of their mean size", "signs": "agree"}, "of_which_zero_point_kJ_mol": 5.0, "reaction_entropy_at_298_K_J_mol_K": 16.6, "ωB97M-V_reaction_free_energy_at_1_bar_kJ_mol": {"100 °C": 52.3, "200 °C": 50.9, "300 °C": 49.6, "400 °C": 48.3}, "paths": [{"whole_spin": "singlet", "tries": 264, "path": "The lowest found. A lower one may exist.", "stages": [{"saddle_between": "the reactants' complex and the products' complex, by descents in DFT", "imaginary_mode_cm-1": "551i", "enthalpy_over_the_free_reactants_at_298_K_kJ_mol": {"ωB97M-V": 122.1, "PW6B95-D3(BJ)": 107.6, "PBE0-D3(BJ)": 91.3, "r²SCAN-D4": 82.9, "CCSD(T)": 129.2, "range": "46.3 kJ/mol, 43% of their mean size", "signs": "agree"}, "of_which_zero_point_kJ_mol": 5.8, "entropy_at_298_K_J_mol_K": -148.6, "parting": ["Mo–O 1.81 Å, order 1.28"], "forming": ["C–O 1.63 Å, order 0.46"], "other_bonds_between_the_two": ["Mo–C 2.07 Å, order 0.68"], "charge_on_the_first_reactants_atoms_e": 0.0, "structure_Å": "Mo 0.00 0.00 0.00; F -1.45 0.57 1.00; F -1.09 -0.85 -1.22; O 1.23 0.83 -1.03; O 0.84 -1.03 0.97; C 0.91 1.85 0.20; O 1.40 2.89 0.30"}]}, {"whole_spin": "triplet", "tries": 336, "path": "The lowest found. A lower one may exist.", "stages": [{"saddle_between": "the reactants' complex and the products' complex, by descents in DFT", "imaginary_mode_cm-1": "373i", "enthalpy_over_the_free_reactants_at_298_K_kJ_mol": {"ωB97M-V": 280.3, "PW6B95-D3(BJ)": 275.6, "PBE0-D3(BJ)": 268.2, "r²SCAN-D4": 278.5, "CCSD(T)": 311.0, "range": "42.8 kJ/mol, 15% of their mean size", "signs": "agree"}, "of_which_zero_point_kJ_mol": -0.1, "entropy_at_298_K_J_mol_K": -117.9, "parting": ["Mo–O 1.95 Å, order 0.80"], "forming": ["C–O 1.92 Å, order 0.28"], "other_bonds_between_the_two": ["Mo–C 2.33 Å, order 0.28"], "charge_on_the_first_reactants_atoms_e": -0.19, "spin_on_them": 1.76, "structure_Å": "Mo 0.00 0.00 0.00; F -0.54 0.76 -1.61; F 0.28 1.62 0.89; O -1.27 -0.93 0.51; O 1.56 -0.88 -0.76; C 1.72 -1.08 1.14; O 2.54 -1.67 1.63"}]}], "rates": {"whole_spin": "singlet", "°C": [100, 200, 300, 400], "log10_rate_constant_cm3_per_molecule_and_s": {"ωB97M-V": [-31.2, -27.4, -25.0, -23.2], "PW6B95-D3(BJ)": [-29.2, -25.8, -23.6, -22.1], "PBE0-D3(BJ)": [-26.9, -24.0, -22.1, -20.8], "r²SCAN-D4": [-25.7, -23.1, -21.4, -20.2], "CCSD(T)": [-32.2, -28.2, -25.6, -23.7], "range": [6.5, 5.1, 4.2, 3.5]}, "ωB97M-V_log10_chance_per_collision": [-21.8, -18.1, -15.7, -14.0], "ωB97M-V_limited_at_300_°C_by": "a saddle", "ωB97M-V_tunnelling_factor_at_the_highest_saddle": [1.2, 1.1, 1.1, 1.1]}, "doubts": ["Some of these results are doubtful; see the notes after them."], "notes_on_the_results": {"doubts": ["The rate is the singlet path's, which the products in their lowest spins can reach only by a change of spin. That crossing wasn't calculated, and can make it far slower, unless they can first form in that spin at little cost."]}, "run_times": ["search over shapes, conformers and spins, with the learned potential OrbMol-v2, 4 runs (2 to 5 atoms): 14 to 22 s each on 4 vCPUs (AMD EPYC).", "ωB97X-D3(BJ) relaxations and vibrations, and single points in four functionals, in PySCF (5 atoms): 117 s on 8 vCPUs (AMD EPYC).", "ωB97X-D3(BJ) relaxations and vibrations, and single points in four functionals, in PySCF, 2 runs (2 to 3 atoms): 20 to 24 s each on 4 vCPUs (AMD EPYC).", "ωB97X-D3(BJ) relaxations and vibrations, and single points in four functionals, in PySCF (4 atoms): 328 s on 16 vCPUs (AMD EPYC).", "search for a reaction's path, with the learned potential OrbMol-v2, 4 runs (7 atoms): 167 to 253 s each on 16 vCPUs (AMD EPYC).", "ωB97X-D3(BJ) saddle search and vibrations, and single points in four functionals, in PySCF, 2 runs (7 atoms): 713 to 1,038 s each on 8 vCPUs (AMD EPYC).", "CCSD(T) in a triple-zeta basis, and MP2 in that and a quadruple-zeta one, in PySCF, 2 runs (7 atoms): 680 to 4,128 s each on 16 vCPUs (AMD EPYC).", "CCSD(T) in a triple-zeta basis, and MP2 in that and a quadruple-zeta one, in PySCF, 2 runs (4 to 5 atoms): 209 to 644 s each on 8 vCPUs (AMD EPYC, Intel Xeon).", "CCSD(T) in a triple-zeta basis, and MP2 in that and a quadruple-zeta one, in PySCF, 2 runs (2 to 3 atoms): 6 to 12 s each on 4 vCPUs (AMD EPYC)."]}